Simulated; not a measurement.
{"formula": "AuNb2Se4", "space_group": "P3m1", "property": "plasma frequency and Fermi velocity", "method": {"name": "r²SCAN+rVV10", "program": "The DFT code and BoltzTraP2 26.3.1", "known_error": "In our tests on 28 metals, its plasma frequencies missed the measured ones by 13% in the median and were mostly too high, most of all in the magnets Fe and FeSn, at 1.7 and 2.6 times the measured."}, "notes": ["BoltzTraP2 interpolated the bands from 180 irreducible k-points. The sums over the Fermi surface are at 300 K, without spin–orbit coupling. The plasma frequency is Drude's, unscreened. All electrons are taken to have one mean free path λ, which isn't calculated. Correlations that make electrons heavier are left out."], "caution": "The crystal's structure or ground state is in some doubt; see the notes after the results.", "structure": {"cell": {"a": 3.502, "c": 13.983}, "sites": [["Au", "1a", 0, 0, 0], ["Nb", "1a", 0, 0, 0.2546], ["Nb", "1b", "1/3", "2/3", 0.71], ["Se", "1a", 0, 0, 0.5939], ["Se", "1a", 0, 0, 0.8263], ["Se", "1b", "1/3", "2/3", 0.1363], ["Se", "1b", "1/3", "2/3", 0.3709]], "relaxed_in": "r²SCAN+rVV10", "starting_structure": "a guess, made by putting other elements into a structure that a learned potential had relaxed, and scaling its cell"}, "values": {"plasma_frequency_eV": 2.43, "rms_fermi_velocity_1e5_m_per_s": 3.1, "resistivity_times_mean_free_path_1e-16_ohm_m2": 26.3, "lowest_plasma_frequency_eV": 1.7, "highest_plasma_frequency_eV": 2.73, "resistivity_times_mean_free_path_along_best_axis_1e-16_ohm_m2": 21.0, "resistivity_times_mean_free_path_along_worst_axis_1e-16_ohm_m2": 53.7}, "ground_state": {"method": "r²SCAN+rVV10", "program": "dft", "energy_above_hull_meV_per_atom": 116, "magnetic_order": "none", "kind_of_order_is_decided_in_this_method": false}, "notes_on_the_results": {"notes": ["The plasma frequency is 2.73 eV in the ab plane and 1.70 along c, with a root mean square of 2.43. On their own k-mesh, these sums have 0.50 states per eV and atom at the Fermi level.", "The resistivity times λ is 21.0 × 10⁻¹⁶ Ω m² in the ab plane and 53.7 along c, with a harmonic mean of 26.3.", "The remaining notes are on the crystal's structure and ground state.", "The magnetic order is undecided, since the lowest states are too close to rank with confidence."]}, "run_times": {"this_property": ["r²SCAN+rVV10 single point with band energies (7 atoms, 363 k-points, bands at 77 k-points): 23 s on 4 vCPUs (AMD EPYC).", "r²SCAN+rVV10 single point with band energies, 2 runs (7 atoms, 363 k-points): 10 s (bands at 180 k-points) and 26 s (bands at 320 k-points) on 16 vCPUs (AMD EPYC).", "BoltzTraP2, band interpolation and Boltzmann transport, 2 runs (7 atoms, 2 bands): 3 s (77 irreducible k-points) and 3 s (180 irreducible k-points) on 4 vCPUs (AMD EPYC).", "Together these used 12 vCPU-minutes."]}}